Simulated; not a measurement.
{"formula": "Ti6Mn5Au", "space_group": "Immm", "property": "plasma frequency and Fermi velocity", "method": {"name": "r²SCAN", "program": "The DFT code and BoltzTraP2 26.3.1", "known_error": "In our tests on 28 metals, its plasma frequencies missed the measured ones by 13% in the median and were mostly too high, most of all in the magnets Fe and FeSn, at 1.7 and 2.6 times the measured."}, "notes": ["BoltzTraP2 interpolated the bands from 4063 irreducible k-points. The sums over the Fermi surface are at 300 K, without spin–orbit coupling. The plasma frequency is Drude's, unscreened. All electrons are taken to have one mean free path λ, which isn't calculated. Correlations that make electrons heavier are left out.", "These are the figures of the magnetic order that is given, and can change much with that order.", "The remaining notes are on the crystal's structure and ground state.", "r²SCAN can give a metal moments that are too large, or that the real one lacks, and can choose the wrong order.", "r²SCAN's large moments on Mn made several metals' volumes over 5% too large in our tests."], "structure": {"cell": {"a": 4.363, "b": 6.29, "c": 13.145}, "sites": [["Ti", "4g", 0, 0.23, 0], ["Ti", "8l", 0, 0.2577, 0.33], ["Mn", "2b", 0, 0.5, 0.5], ["Mn", "4i", 0, 0, 0.1684], ["Mn", "4j", 0.5, 0, 0.3303], ["Au", "2c", 0.5, 0.5, 0]], "relaxed_in": "r²SCAN", "starting_structure": "a guess, made by putting other elements into another crystal's structure, and relaxing or resizing it with learned potentials"}, "values": {"plasma_frequency_eV": 4.58, "rms_fermi_velocity_1e5_m_per_s": 3.68, "resistivity_times_mean_free_path_1e-16_ohm_m2": 10.2, "lowest_plasma_frequency_eV": 4.34, "highest_plasma_frequency_eV": 5.02, "resistivity_times_mean_free_path_along_best_axis_1e-16_ohm_m2": 8.56, "resistivity_times_mean_free_path_along_worst_axis_1e-16_ohm_m2": 11.6, "spin_polarisation_of_current_percent": 57}, "ground_state": {"method": "r²SCAN", "program": "dft", "energy_above_hull_meV_per_atom": 37, "magnetic_order": "ferrimagnetic"}, "notes_on_the_results": {"notes": ["The plasma frequency is 5.02 eV along b, 4.36 along c and 4.34 along a, with a root mean square of 4.58.", "The resistivity times λ is 8.56 × 10⁻¹⁶ Ω m² along b, 10.9 along a and 11.6 along c, with a harmonic mean of 10.2.", "The mean plasma frequency is 4.06 eV for the majority spin and 2.13 eV for the minority spin, which add in squares. In these sums the two spins have 0.29 and 0.60 states per eV and atom, with root-mean-square velocities of 5.68 and 2.09 × 10⁵ m/s. With one relaxation time, the current's spin polarisation is 57%, in favour of the majority spin."]}, "run_times": {"this_property": ["r²SCAN single point with band energies, 19 runs (12 atoms, 480 k-points, spin-polarised): from 31 s (bands at 77 k-points) to 53 s (bands at 320 k-points) on 16 vCPUs (AMD EPYC), summing to 13 min.", "BoltzTraP2, band interpolation and Boltzmann transport, 4 runs (12 atoms): from 9 s (19 bands, 77 irreducible k-points) to 28 s (21 bands, 1,331 irreducible k-points) on 4 vCPUs (AMD EPYC), summing to 66 s.", "BoltzTraP2, band interpolation and Boltzmann transport (12 atoms, 22 bands, 4,063 irreducible k-points): 63 s on 32 vCPUs (AMD EPYC).", "Together these used 4.2 vCPU-hours."]}}